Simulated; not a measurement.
{"material": "R3m BaTiO₃(11-20) on Fddd Sc₂Te₃(001)", "family": "junctions of semiconductors and insulators", "design": {"substrate": "Sc2Te3", "film": "BaTiO3 R3m", "fit": 1}, "method": "One abrupt interface between two stoichiometric slabs in vacuum, at 0 K, with the film strained to the substrate. Indices are on the axes of each space group's standard setting. Each crystal was relaxed beforehand in r²SCAN+rVV10 in VASP. The learned potential PET-MAD ranked its faces and endings, and with D3 chose the arrangement, and but for magnetic metals and some other magnets set the film's thinning and inner displacements and each slab's far face, which DFT holds as they are. r²SCAN+rVV10 in our DFT code (PAW, 480 eV, dipole correction) relaxed up to 6 Å on each side of the interface, and the same atoms of each slab alone, for up to three pairs of endings. The values are those of the pair with the highest work of separation less the cost of its two cuts, which is the potential's less what the bare slabs gain in DFT. Band edges are those of the unstrained bulk crystals in HSE06, plus any spin–orbit shift from r²SCAN in VASP, lined up by the atoms' potentials in each slab's middle, and followed to the interface along any field there.", "check_against_measurements": {"summary": "The valence offsets were compared with published measurements on 103 pairs, whatever face was measured, and the conduction offsets on 40, many of them derived from measured gaps. They were 0.91 and 0.93 eV off (root mean square). Half of the valence offsets were within 0.38 eV, but 19 missed by over 1 eV, and the worst by 3.9 eV. Sorted afterwards, those with a face that is said to be made neutral by a partly filled plane, or with a warning of a field, did no better than predicting no change, and those with a gap of over 6 eV were about 1.2 eV off. The work and the dipole are unchecked. About a fifth of the library was added after this comparison: most of its magnets, ordered alloys and semimetals, every crystal of over 24 atoms, and those with Pr, Nd or a noble gas.", "properties": {"valence offset": {"bar": "missed, with a mean error in a change of 0.92 eV, against a bar of 0.35 and 1.76 for predicting no change", "least_change_taken_as_resolved": "0.95 eV"}, "conduction offset": {"bar": "missed, with a mean error in a change of 0.70 eV, against a bar of 0.35 and 1.42 for predicting no change", "least_change_taken_as_resolved": "0.95 eV"}}}, "warnings": ["Nothing tests how far the two crystals would react in time, or whether this interface could be grown. Other faces, endings or oxygen contents can give very different values."], "caution": "Some of these results are doubtful; see the notes after them.", "substrate": {"formula": "Sc2Te3", "space_group": "Fddd", "lattice_lengths_A": [8.261, 11.688, 24.725], "face": "(001)", "cells_in_the_ending": 1, "outer_planes_before_relaxing": "ScTe₂, Sc₂Te₂ at 2.1 Å", "on_the_relaxed_bare_face": "each element's outermost atom lies at a depth of 0.0 Å for Te and 0.5 Å for Sc", "hse06_gap_eV": 0.33, "r2scan_rvv10_gap_without_spin_orbit_coupling_eV": 0.25, "spin_orbit_coupling_included": true, "bare_ionisation_energy_eV": 4.74, "bare_electron_affinity_eV": 4.41}, "film": {"formula": "BaTiO3", "space_group": "R3m", "lattice_lengths_A": [5.654, 5.654, 6.944], "face": "(11-20)", "cells_in_the_ending": 1, "outer_planes_before_relaxing": "O, BaTiO at 1.4 Å, O₂ at 2.8 Å (the cut goes through a plane of O₂, and leaves it partly filled, with O)", "on_the_relaxed_bare_face": "each element's outermost atom lies at a depth of 0.0 Å for O, 1.0 Å for Ba and 1.2 Å for Ti", "note": "The lattice lengths are the unstrained crystal's, and the bare levels the strained film's.", "hse06_gap_eV": 3.67, "r2scan_rvv10_gap_without_spin_orbit_coupling_eV": 2.6, "spin_orbit_coupling_included": true, "bare_ionisation_energy_eV": 6.97, "bare_electron_affinity_eV": 3.3}, "fit": "2 cells of BaTiO₃(11-20) on 1 of Sc₂Te₃(001), with [0001] along [110], in 48.3 Å² and 110 atoms; the film is strained by +3.3% and +3.0% in the plane and −0.7% along its normal", "values": {"valence_offset_eV": -2.99, "conduction_offset_eV": 0.34, "work_of_separation_J_per_m2": 1.29, "shortest_distance_across_A": 1.9, "interface_dipole_eV": -0.77, "alignment": "straddling (type I), with the lower conduction edge in Sc₂Te₃ and the higher valence edge in Sc₂Te₃"}, "standard_errors": {}, "definitions": {"valence_offset_eV": "The film's valence edge less the substrate's.", "conduction_offset_eV": "The film's conduction edge less the substrate's.", "work_of_separation_J_per_m2": "The energy to part the interface into two relaxed slabs, with the film still strained.", "shortest_distance_across_A": "The shortest distance between an atom of the substrate and one of the film.", "interface_dipole_eV": "How far joining raises the film's levels against the substrate's, from where a common vacuum level puts them."}, "search": ["the learned potential PET-MAD, with D3's dispersion, relaxed 32 placings, and has a work of separation of 1.32 J/m² for this one", "Sc₂Te₃ ends, before relaxing and in one cell of its face, in ScTe₂, Sc₂Te₂ at 2.1 Å", "BaTiO₃ ends, before relaxing and in one cell of its face, in O, BaTiO at 1.4 Å, O₂ at 2.8 Å (the cut goes through a plane of O₂, and leaves it partly filled, with O)"], "other_endings": [], "bonding": "shortest distance across 1.90 Å (O–Sc, the film's atom first); contacts within 1.17 times their covalent radii and 0.7 Å of both atoms' shortest: O–Sc 2.1 per nm² at 1.90 Å, Ti–Te 4.1 per nm² at 3.31–3.37 Å, Ba–Te 8.3 per nm² at 3.65–3.71 Å", "structure": {"cell_A": [[7.156, 0.0, 0.0], [2.388, 6.746, 0.0], [0.0, 0.0, 57.6]], "symbols": "Te Te Sc Sc Te Te Sc Sc Te Te Te Te Sc Sc Te Te Sc Sc Te Te Te Te Sc Sc Te Te Sc Sc Te Te Te Te Sc Sc Te Te Sc Sc Te Te O Ba Ti O O O Ba Ti O O O Ba Ti O O O Ba Ti O O O Ba Ti O O O Ba Ti O O O Ba Ti O O O Ba Ti O O O Ba Ti O O O Ba Ti O O O Ba Ti O O O Ba Ti O O O Ba Ti O O O Ba Ti O O", "substrate_atoms": 40, "positions_from_the_learned_potential_A": [[7.02, 4.97, 7.1], [2.53, 1.78, 7.1], [4.77, 3.38, 7.65], [3.58, 0.0, 9.14], [6.02, 1.58, 9.35], [3.52, 5.17, 9.35], [8.35, 3.37, 9.14], [4.77, 3.38, 11.34], [2.4, 1.71, 11.27], [7.15, 5.04, 11.27], [3.58, 5.06, 13.35], [5.96, 1.69, 13.35], [1.19, 3.37, 13.37], [4.77, 3.37, 15.39], [7.14, 5.08, 15.4], [2.4, 1.66, 15.4], [2.39, 6.75, 15.41], [1.19, 3.37, 17.43], [5.96, 1.69, 17.46], [3.58, 5.06, 17.46], [2.39, 1.69, 19.53], [7.16, 5.06, 19.53], [0.0, -0.0, 19.56], [8.35, 3.37, 21.57], [3.6, 5.03, 21.58], [5.95, 1.71, 21.58], [5.97, 6.75, 21.59], [0.0, -0.0, 23.61], [7.16, 5.06, 23.64], [2.39, 1.69, 23.64], [5.96, 1.67, 25.69], [3.59, 5.06, 25.68], [5.97, 6.74, 25.69], [2.4, 6.73, 27.76], [2.34, 1.77, 27.69], [7.22, 4.96, 27.68], [4.77, 3.38, 27.77], [3.63, 0.01, 29.5], [3.58, 5.05, 29.79], [5.97, 1.68, 29.78], [8.32, 3.31, 50.5], [5.92, 4.23, 49.47], [2.09, 4.12, 49.28], [8.47, 5.87, 49.34], [1.25, 3.38, 47.86], [3.73, 5.1, 48.07], [8.29, 5.91, 46.55], [4.57, 5.91, 46.62], [6.02, 4.12, 46.61], [3.65, 5.07, 45.21], [1.26, 3.38, 45.17], [5.88, 4.2, 43.78], [2.18, 4.2, 43.78], [8.43, 5.82, 43.78], [1.26, 3.38, 42.4], [3.65, 5.07, 42.36], [8.26, 5.89, 40.97], [4.57, 5.89, 40.97], [6.04, 4.13, 40.98], [3.65, 5.07, 39.59], [1.26, 3.38, 39.55], [5.88, 4.2, 38.17], [2.18, 4.2, 38.17], [8.43, 5.82, 38.17], [1.23, 3.36, 36.82], [3.63, 5.04, 36.69], [8.29, 5.89, 35.4], [4.57, 5.9, 35.32], [6.02, 4.11, 35.32], [3.74, 5.09, 33.87], [1.26, 3.37, 34.09], [5.9, 4.17, 32.43], [2.09, 4.18, 32.61], [8.42, 5.86, 32.66], [8.33, 3.33, 31.44], [5.94, 6.69, 50.5], [1.15, 0.86, 49.47], [4.48, 0.75, 49.28], [3.7, 2.49, 49.34], [3.63, 0.01, 47.86], [6.11, 1.73, 48.07], [3.51, 2.54, 46.55], [6.96, 2.54, 46.62], [1.24, 0.75, 46.61], [6.03, 1.69, 45.21], [3.64, 0.01, 45.17], [1.1, 0.83, 43.78], [4.56, 0.83, 43.78], [3.65, 2.44, 43.78], [3.64, 0.01, 42.4], [6.03, 1.7, 42.36], [3.49, 2.51, 40.97], [6.95, 2.51, 40.97], [1.27, 0.76, 40.98], [6.03, 1.69, 39.59], [3.64, 0.01, 39.55], [1.1, 0.83, 38.17], [4.56, 0.83, 38.17], [3.65, 2.44, 38.17], [6.02, 6.73, 36.82], [6.03, 1.67, 36.68], [3.49, 2.54, 35.4], [6.98, 2.55, 35.32], [1.25, 0.74, 35.32], [6.08, 1.7, 33.85], [3.67, 0.02, 34.07], [1.13, 0.86, 32.44], [4.59, 0.82, 32.74], [3.7, 2.41, 32.65], [5.97, 6.68, 31.4]], "relaxed_positions_A": [[7.02, 4.97, 7.1], [2.53, 1.78, 7.1], [4.77, 3.38, 7.65], [3.58, 0.0, 9.14], [6.02, 1.58, 9.35], [3.52, 5.17, 9.35], [8.35, 3.37, 9.14], [4.77, 3.38, 11.34], [2.4, 1.71, 11.27], [7.15, 5.04, 11.27], [3.58, 5.06, 13.35], [5.96, 1.69, 13.35], [1.19, 3.37, 13.37], [4.77, 3.37, 15.39], [7.14, 5.08, 15.4], [2.4, 1.66, 15.4], [2.39, 6.75, 15.41], [1.19, 3.37, 17.43], [5.96, 1.69, 17.46], [3.58, 5.06, 17.46], [2.39, 1.69, 19.53], [7.16, 5.06, 19.53], [0.0, 0.0, 19.56], [8.35, 3.37, 21.57], [3.6, 5.03, 21.58], [5.95, 1.71, 21.58], [5.97, 6.75, 21.59], [0.0, 0.0, 23.61], [7.16, 5.06, 23.64], [2.39, 1.69, 23.64], [5.95, 1.67, 25.7], [3.59, 5.06, 25.69], [5.96, 6.74, 25.69], [2.39, 6.73, 27.76], [2.33, 1.77, 27.69], [7.22, 4.95, 27.68], [4.77, 3.37, 27.77], [3.61, -0.01, 29.51], [3.57, 5.04, 29.79], [5.95, 1.67, 29.78], [8.32, 3.32, 50.5], [5.92, 4.24, 49.47], [2.09, 4.13, 49.28], [8.47, 5.87, 49.33], [1.25, 3.38, 47.85], [3.73, 5.11, 48.07], [8.29, 5.92, 46.54], [4.57, 5.92, 46.61], [6.02, 4.13, 46.61], [3.65, 5.07, 45.2], [1.26, 3.39, 45.16], [5.88, 4.2, 43.78], [2.18, 4.2, 43.78], [8.43, 5.82, 43.78], [1.26, 3.39, 42.4], [3.65, 5.07, 42.36], [8.26, 5.89, 40.97], [4.57, 5.89, 40.97], [6.04, 4.14, 40.97], [3.65, 5.07, 39.59], [1.26, 3.39, 39.55], [5.88, 4.2, 38.16], [2.18, 4.2, 38.16], [8.43, 5.82, 38.17], [1.23, 3.36, 36.82], [3.63, 5.04, 36.7], [8.3, 5.89, 35.4], [4.58, 5.91, 35.33], [6.03, 4.11, 35.33], [3.75, 5.11, 33.88], [1.27, 3.38, 34.09], [5.92, 4.18, 32.45], [2.1, 4.19, 32.63], [8.41, 5.86, 32.67], [8.33, 3.34, 31.46], [5.94, 6.69, 50.5], [1.15, 0.86, 49.47], [4.48, 0.75, 49.28], [3.7, 2.5, 49.33], [3.64, 0.01, 47.85], [6.12, 1.74, 48.07], [3.51, 2.54, 46.54], [6.96, 2.54, 46.61], [1.25, 0.75, 46.61], [6.03, 1.7, 45.2], [3.65, 0.01, 45.16], [1.1, 0.83, 43.78], [4.57, 0.83, 43.78], [3.65, 2.45, 43.78], [3.65, 0.01, 42.4], [6.03, 1.7, 42.36], [3.49, 2.52, 40.97], [6.95, 2.52, 40.97], [1.27, 0.76, 40.97], [6.03, 1.7, 39.59], [3.65, 0.01, 39.55], [1.1, 0.83, 38.16], [4.57, 0.83, 38.16], [3.65, 2.45, 38.17], [6.02, 6.73, 36.81], [6.02, 1.68, 36.69], [3.5, 2.55, 35.41], [6.99, 2.55, 35.33], [1.25, 0.75, 35.33], [6.09, 1.7, 33.85], [3.67, 0.02, 34.08], [1.14, 0.87, 32.46], [4.59, 0.83, 32.75], [3.7, 2.42, 32.67], [5.97, 6.68, 31.41]], "largest_force_eV_per_A": 0.015}, "notes_on_the_results": {"warnings": ["r²SCAN all but closes Sc₂Te₃'s gap, so its edges are less sure.", "In the slab of BaTiO₃, the elements' potentials have shifted from the bulk's by amounts that differ by 0.58 eV, and their mean places its edges.", "BaTiO₃'s bare levels, and so the dipole, are those of its partly filled plane, and may be far from a real surface's. So may the line-up, where the crystals hardly bond."]}, "run_times": ["structure search with the learned potential PET-MAD and D3 (110 atoms): 191 s on 16 vCPUs (AMD EPYC).", "r²SCAN+rVV10 potentials and edges of a bulk crystal in our DFT code, 2 runs (5 to 20 atoms): 8 to 26 s each on 16 vCPUs (Intel Xeon).", "HSE06 band edges of a bulk crystal in our DFT code (20 atoms): 36 s on 60 vCPUs (AMD EPYC).", "HSE06 band edges of a bulk crystal in our DFT code (5 atoms): 6 s on 16 vCPUs (AMD EPYC).", "r²SCAN+rVV10 relaxation of a slab in our DFT code, 3 runs (40 to 110 atoms): 82 to 528 s each on 16 vCPUs (Intel Xeon).", "r²SCAN+rVV10 single point of a slab in our DFT code, 3 runs (40 to 110 atoms): 42 to 330 s each on 16 vCPUs (Intel Xeon)."]}